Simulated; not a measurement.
{"property": "nucleation of a metal on a surface: a small cluster, flat against heaped", "metal": "Sn", "atoms": 5, "substrate": "bare Si(100), with buckled dimers (p(2×2))", "series": ["Sn clusters on bare Si(100), with buckled dimers (p(2×2)), by the number of atoms", "Clusters of 5 atoms on bare Si(100), with buckled dimers (p(2×2)), by the metal", "Clusters of 5 Sn atoms, by the substrate"], "slab": "The slab was cut from the bulk crystal, with 7 atomic layers and an H-capped back. The lowest 2 layers and their H are held. Its cell has 72 atoms. The p(2×2) buckling stands in for the real face's closely related c(4×2).", "method": "Plane-wave PAW DFT, with a dipole correction, a 2×2 k-mesh shifted off Γ and 0.03 eV of Gaussian smearing, from which the energies are extrapolated to none. r²SCAN+rVV10 (cutoff 510 eV) chose the structures. PBEsol (510 eV) and rev-vdW-DF2 (510 eV) relaxed those again wherever they give a value, with no wider search. All are on r²SCAN+rVV10's lattice. In the DFT code each final energy had a search for lower electronic states with collinear spins, which doesn't try every magnetic order. There is no spin–orbit, zero-point or thermal term, and no vibrations were calculated. The free atom is in each method's lowest state, which needn't be the real atom's.", "search": "The learned potentials PET-MAD-S v1.6.0 and PET-OMat-S v1.0.0 (with D3) and a third one relaxed 470 random, grown and altered starts, and any that split or came within 4.3 Å of its periodic image was dropped. r²SCAN+rVV10 at 450 eV on a 1×1 k-mesh shifted off Γ began to relax 23 of their low structures, and went on with 8, of which 3 had the full settings. A potential also chose some of the relaxations' steps, but every structure here ends on DFT's own forces (at most 0.06 eV/Å, or 0.08 in the other relaxed methods). In rev-vdW-DF2 the lone adatom is a lower one, at another site or spin than the one that is printed, from a separate search for its diffusion in the same cell. The clusters had no such search, so that is left out of the agreement on the binding's sign.", "definitions": "A cluster is heaped if an atom sits on top of others, or stands over 1.2 Å above one and clearly further from the slab, so an upright one counts. Any other is called flat, and can be tilted, puckered or even three-dimensional. Either may be a saddle. One under which a bond of the slab has parted counts apart, as reacted. Reactions, alloying and defects weren't searched for. But for their difference, the energies are of the lower of flat and heaped, and a positive binding is a gain.", "known_errors": "This method missed our own marks against measurements. In r²SCAN+rVV10, dimers' binding on metals had a median error of 47% (0.09 eV; always guessing the measured median gives 34%), too strong in 6 of 14, with the right sign in 10 of 11 changes over 0.1 eV. Lone atoms' binding, nearly all on metals, had a median error of 26% (0.53 eV; always guessing the measured median gives 15%), too strong in 21 of 26, with the right sign in 48 of 62 changes over 0.1 eV. Whether the flat cluster of six is the lower gave the observed wetting in 50 of 59 pairs, and wrongly said 'wets' in 9 and 'does not wet' in 0, while guessing that metals alone are wetted gets 50. No nitride, silica or passivated face was among these. A search of twice the effort from another seed, on 25 random pairs of this sort, ended over 0.1 eV lower for 8 of 129 structures and as much higher for 1 (by at most 1.2 eV, or 11% of that one's binding against free atoms). It found 6 forms that the first hadn't, and missed 3. With a denser mesh (and a metal one layer thicker) or a wider sheet, the binding per atom of 12 clusters of four against free atoms moved by at most 0.09 eV (2%). Heaped less flat moved by at most 0.11 eV (10% of its mean size), but for one case whose new search missed the lowest heap, by 2.0 eV.", "doubts": ["Some of these results are doubtful; see the notes after them."], "note": "Its flat form's atoms differ in height by 1.2 Å, so that form isn't a level layer.", "energies_eV": {"heaped less flat, for the whole cluster (positive if flat is lower)": {"r²SCAN+rVV10": 1.48, "PBEsol": 1.28, "rev-vdW-DF2": 1.34}, "binding per atom, against lone adatoms": {"r²SCAN+rVV10": 0.37, "PBEsol": 0.4, "rev-vdW-DF2": 0.4}, "binding of the last atom, against a lone adatom": {"r²SCAN+rVV10": 0.68, "PBEsol": 0.91, "rev-vdW-DF2": 0.92}, "binding per atom, against free atoms": {"r²SCAN+rVV10": 3.85, "PBEsol": 3.94, "rev-vdW-DF2": 3.71}, "binding against two clusters, of 3 and 2 atoms": {"r²SCAN+rVV10": 0.19, "PBEsol": 0.56, "rev-vdW-DF2": 0.63}}, "agreement_on_the_sign": {"heaped less flat, for the whole cluster (positive if flat is lower)": "all 3 methods agree", "binding per atom, against lone adatoms": "all 2 methods agree"}, "structures_in_r²SCAN+rVV10": {"surface_cell_ang": [[10.87, 0.0], [0.0, 10.87]], "flat": {"shape": "planar", "raised_atoms": 0, "distances_between_neighbours_ang": [2.95, 3.05, 3.1, 3.15], "each_atom's_nearest_in_the_slab_ang": ["Si 2.67, Si 2.67, Si 2.82", "Si 2.80, Si 2.81", "Si 2.65, Si 2.89", "Si 2.72, Si 2.89", "Si 2.73, Si 2.98"], "heights_over_the_clean_slab's_highest_atom_but_H_ang": [1.02, 1.84, 1.39, 2.22, 1.79], "largest_move_of_a_slab_atom_but_H_ang": 0.72, "atoms'_Hirshfeld_moments_muB": [0.0, 0.0, 0.0, 0.0, 0.0], "moment_of_the_cell_muB": 0.0, "highest_filled_and_lowest_empty_level_on_the_mesh_from_the_vacuum_eV": [-4.52, -3.79], "binding_within_the_cluster_lifted_off_and_frozen_eV": 7.7, "binding_of_that_frozen_cluster_to_the_slab_eV": 11.55, "distance_to_its_periodic_image_ang": 4.9, "atoms_from_its_middle_ang": ["Sn 3.92 -3.54 -0.63", "Sn -3.53 3.94 0.19", "Sn -1.27 1.87 -0.26", "Sn -1.12 -0.96 0.57", "Sn 1.99 -1.31 0.14"], "nearest_slab_atoms_ang": ["Si 0.81 2.22 -1.88", "Si 3.70 -5.85 -1.93", "Si 6.25 -3.28 -1.91", "Si -1.86 -0.38 -1.98", "Si 2.50 0.48 -1.85", "Si -2.92 5.84 -1.79", "Si -5.41 3.33 -1.80", "Si 4.49 -4.08 -3.34", "Si -0.06 -2.03 -1.90", "Si -0.89 1.38 -3.30"]}, "heaped": {"shape": "three-dimensional", "raised_atoms": 1, "distances_between_neighbours_ang": [2.86, 2.91, 2.93, 3.0, 3.06, 3.29], "each_atom's_nearest_in_the_slab_ang": ["Si 2.72, Si 2.73", "Si 2.68", "Si 2.64", "Si 4.56", "Si 2.71, Si 2.84, Si 2.92"], "heights_over_the_clean_slab's_highest_atom_but_H_ang": [1.76, 1.97, 1.97, 3.87, 1.15], "largest_move_of_a_slab_atom_but_H_ang": 0.55, "bader_charge_e": 0.68, "atoms'_Hirshfeld_moments_muB": [0.0, 0.0, 0.0, 0.0, 0.0], "moment_of_the_cell_muB": 0.0, "highest_filled_and_lowest_empty_level_on_the_mesh_from_the_vacuum_eV": [-4.81, -4.38], "binding_within_the_cluster_lifted_off_and_frozen_eV": 10.5, "binding_of_that_frozen_cluster_to_the_slab_eV": 7.27, "distance_to_its_periodic_image_ang": 7.3, "atoms_from_its_middle_ang": ["Sn -2.00 2.14 -0.38", "Sn 1.55 0.78 -0.17", "Sn -0.83 -1.49 -0.17", "Sn -0.69 0.71 1.72", "Sn 1.98 -2.14 -1.00"], "nearest_slab_atoms_ang": ["Si -1.87 -0.67 -2.46", "Si 0.85 1.93 -2.49", "Si 1.99 -4.44 -2.42", "Si -0.91 3.58 -2.41", "Si -3.50 1.08 -2.40", "Si 4.43 -1.69 -2.36", "Si 2.74 -2.60 -3.78"]}}, "lone_adatom": {"binding_against_the_free_atom_eV": {"r²SCAN+rVV10": 3.48, "PBEsol": 3.55, "rev-vdW-DF2": 3.31}, "in_r²SCAN+rVV10": {"each_atom's_nearest_in_the_slab_ang": ["Si 2.67, Si 2.67, Si 2.79"], "heights_over_the_clean_slab's_highest_atom_but_H_ang": [0.97], "largest_move_of_a_slab_atom_but_H_ang": 0.56, "bader_charge_e": 0.41, "atoms'_Hirshfeld_moments_muB": [0.0], "moment_of_the_cell_muB": 0.0, "highest_filled_and_lowest_empty_level_on_the_mesh_from_the_vacuum_eV": [-4.91, -4.32]}}, "free_atom's_unpaired_electrons": {"r²SCAN+rVV10": 2.0, "PBEsol": 2.0, "rev-vdW-DF2": 2.0, "HSE06+D3(BJ)": 2.0}, "clean_slab_in_r²SCAN+rVV10": {"band_edges_from_the_vacuum_on_a_2x2_mesh_through_Gamma_eV": [-5.36, -4.98]}, "other_runs": "Those of the lone adatom, the clean slab and the other references are in this pair's record of two atoms, and each smaller cluster's in its own.", "notes_on_the_results": {"doubts": ["Under the lone adatom, a slab atom over 4.5 Å away moved by 0.5 Å, so its energy may include a change of the surface itself.", "The program questioned the state or energy of the lone adatom in HSE06+D3(BJ) (dispersion_reference_change), the free atom in PBEsol (fractionally_occupied_shell), the free atom in rev-vdW-DF2 (fractionally_occupied_shell) and the clean slab in HSE06+D3(BJ) (dispersion_reference_change)."]}, "run_times": ["relaxations with a learned potential, and not DFT, 5 runs (77 atoms): 1 to 15 s each on one shared H100.", "search for a cluster's structures on the learned potential PET-MAD-S v1.6.0 (77 atoms): 241 s on 8 vCPUs (Intel Xeon).", "search for a cluster's structures on the learned potential PET-OMat-S v1.0.0 (77 atoms): 230 s on 8 vCPUs (AMD EPYC).", "r²SCAN+rVV10 points of a first look at a cluster, in the DFT code, 11 runs (77 atoms): 51 to 96 s each on 8 vCPUs (AMD EPYC, AMD EPYC 9755, Intel Xeon).", "r²SCAN+rVV10 points of a first look at a cluster (first steps chosen on PET-MAD-S v1.6.0, corrected to them), in the DFT code, 6 runs (77 atoms): 96 to 381 s each on 8 vCPUs (AMD EPYC, AMD EPYC 9755, Intel Xeon).", "r²SCAN+rVV10 points of a first look at a cluster (first steps chosen on PET-OMat-S v1.0.0, corrected to them), in the DFT code, 6 runs (77 atoms): 70 to 194 s each on 8 vCPUs (AMD EPYC, AMD EPYC 9755, Intel Xeon).", "r²SCAN+rVV10 points that relax a cluster, in the DFT code, 3 runs (77 atoms): 17 to 20 s each on 8 vCPUs (AMD EPYC 9755).", "r²SCAN+rVV10 points that relax a cluster (first steps chosen on PET-OMat-S v1.0.0, corrected to them), in the DFT code, 2 runs (77 atoms): 159 to 194 s each on 8 vCPUs (AMD EPYC 9755).", "r²SCAN+rVV10 points that relax a cluster (first steps chosen on PET-MAD-S v1.6.0, corrected to them), in the DFT code, 3 runs (77 atoms): 118 to 286 s each on 8 vCPUs (AMD EPYC 9755, Intel Xeon).", "r²SCAN+rVV10 points that relax a cluster, with the search for lower states, in the DFT code, 3 runs (77 atoms): 150 to 254 s each on 16 vCPUs (AMD EPYC 9755, Intel Xeon 6975P-C).", "PBEsol points that relax a cluster, with the search for lower states, in the DFT code, 2 runs (77 atoms): 105 to 170 s each on 16 vCPUs (Intel Xeon, Intel Xeon 6975P-C).", "rev-vdW-DF2 points that relax a cluster, with the search for lower states, in the DFT code, 2 runs (77 atoms): 99 to 120 s each on 16 vCPUs (AMD EPYC, Intel Xeon).", "r²SCAN+rVV10 single points of a cluster lifted off its slab, with the search for lower states, in the DFT code, 2 runs (5 atoms): 158 to 332 s each on 8 vCPUs (AMD EPYC 9755)."]}